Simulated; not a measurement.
{"material": "P6₁ In₂Se₃(10-10) on C2/m MgMoO₄(010)", "family": "junctions of semiconductors and insulators", "design": {"substrate": "MgMoO4", "film": "In2Se3", "fit": 1}, "method": "One abrupt interface between two stoichiometric slabs in vacuum, at 0 K, with the film strained to the substrate. Indices are on the axes of each space group's standard setting. Each crystal was relaxed beforehand in r²SCAN+rVV10 in VASP. The learned potential PET-MAD ranked its faces and endings, and with D3 chose the arrangement, and but for magnetic metals and some other magnets set the film's thinning and inner displacements and each slab's far face, which DFT holds as they are. r²SCAN+rVV10 in our DFT code (PAW, 480 eV, dipole correction) relaxed up to 6 Å on each side of the interface, and the same atoms of each slab alone, for up to three pairs of endings. The values are those of the pair with the highest work of separation less the cost of its two cuts, which is the potential's less what the bare slabs gain in DFT. Band edges are those of the unstrained bulk crystals in HSE06, plus any spin–orbit shift from r²SCAN in VASP, lined up by the atoms' potentials in each slab's middle, and followed to the interface along any field there.", "check_against_measurements": {"summary": "The valence offsets were compared with published measurements on 103 pairs, whatever face was measured, and the conduction offsets on 40, many of them derived from measured gaps. They were 0.91 and 0.93 eV off (root mean square). Half of the valence offsets were within 0.38 eV, but 19 missed by over 1 eV, and the worst by 3.9 eV. Sorted afterwards, those with a face that is said to be made neutral by a partly filled plane, or with a warning of a field, did no better than predicting no change, and those with a gap of over 6 eV were about 1.2 eV off. The work and the dipole are unchecked. About a fifth of the library was added after this comparison: most of its magnets, ordered alloys and semimetals, every crystal of over 24 atoms, and those with Pr, Nd or a noble gas.", "properties": {"valence offset": {"bar": "missed, with a mean error in a change of 0.92 eV, against a bar of 0.35 and 1.76 for predicting no change", "least_change_taken_as_resolved": "0.95 eV"}, "conduction offset": {"bar": "missed, with a mean error in a change of 0.70 eV, against a bar of 0.35 and 1.42 for predicting no change", "least_change_taken_as_resolved": "0.95 eV"}}}, "warnings": ["Only those faces of In₂Se₃ that have small cells were tried, so it may have one of lower energy.", "Nothing tests how far the two crystals would react in time, or whether this interface could be grown. Other faces, endings or oxygen contents can give very different values."], "caution": "Some of these results are doubtful; see the notes after them.", "substrate": {"formula": "MgMoO4", "space_group": "C2/m", "lattice_lengths_A": [10.24, 9.211, 7.018], "face": "(010)", "cells_in_the_ending": 1, "outer_planes_before_relaxing": "MgO₂, Mo at 0.9 Å, O₄ at 1.8 Å (the cut goes through a plane of MgO₆, and leaves it partly filled, with MgO₂)", "on_the_relaxed_bare_face": "each element's outermost atom lies at a depth of 0.0 Å for O, 0.5 Å for Mg and 0.9 Å for Mo", "hse06_gap_eV": 5.12, "r2scan_rvv10_gap_without_spin_orbit_coupling_eV": 4.03, "spin_orbit_coupling_included": true, "bare_ionisation_energy_eV": 7.98, "bare_electron_affinity_eV": 2.87}, "film": {"formula": "In2Se3", "space_group": "P6_1", "lattice_lengths_A": [7.203, 7.203, 19.316], "face": "(10-10)", "cells_in_the_ending": 1, "outer_planes_before_relaxing": "In₂Se₄, In₂Se₂ at 0.4 Å, Se₃ at 2.0 Å, In₄Se at 2.3 Å", "on_the_relaxed_bare_face": "each element's outermost atom lies at a depth of 0.0 Å for Se and 1.1 Å for In", "note": "The lattice lengths are the unstrained crystal's, and the bare levels the strained film's.", "hse06_gap_eV": 1.86, "r2scan_rvv10_gap_without_spin_orbit_coupling_eV": 1.48, "spin_orbit_coupling_included": true, "bare_ionisation_energy_eV": 6.35, "bare_electron_affinity_eV": 4.49}, "fit": "1 cell of In₂Se₃(10-10) on 2 of MgMoO₄(010), with [1-210] along [001], in 137.2 Å² and 312 atoms; the film is strained by +2.3% and −3.6% in the plane and +1.0% along its normal", "values": {"valence_offset_eV": 2.32, "conduction_offset_eV": -0.93, "work_of_separation_J_per_m2": 0.26, "shortest_distance_across_A": 2.24, "interface_dipole_eV": 0.68, "alignment": "straddling (type I), with the lower conduction edge in In₂Se₃ and the higher valence edge in In₂Se₃"}, "standard_errors": {}, "definitions": {"valence_offset_eV": "The film's valence edge less the substrate's.", "conduction_offset_eV": "The film's conduction edge less the substrate's.", "work_of_separation_J_per_m2": "The energy to part the interface into two relaxed slabs, with the film still strained.", "shortest_distance_across_A": "The shortest distance between an atom of the substrate and one of the film.", "interface_dipole_eV": "How far joining raises the film's levels against the substrate's, from where a common vacuum level puts them."}, "search": ["the learned potential PET-MAD, with D3's dispersion, relaxed 32 placings of 2 pairs of endings, and has a work of separation of 0.26 J/m² for this one", "MgMoO₄ ends, before relaxing and in one cell of its face, in MgO₂, Mo at 0.9 Å, O₄ at 1.8 Å (the cut goes through a plane of MgO₆, and leaves it partly filled, with MgO₂)", "In₂Se₃ ends, before relaxing and in one cell of its face, in In₂Se₄, In₂Se₂ at 0.4 Å, Se₃ at 2.0 Å, In₄Se at 2.3 Å", "In₂Se₃ is chiral, and the search may have laid it in either hand"], "other_endings": ["in the same DFT with In₂Se₃ ending in Se₂, In₂Se at 0.5 Å, In₂Se₂ at 2.3 Å, In₂Se₄ at 2.6 Å (the cut goes through a plane of Se₃, and leaves it partly filled, with Se₂), which ranks 0.06 J/m² behind: valence offset +2.61 eV, conduction offset −0.64 eV, dipole +0.54 eV and work of separation 0.25 J/m², with a bare ionisation energy of 5.92 eV for In₂Se₃ and In–O nearest across (its joined cell's furthest atom, of Se, moved 0.95 Å)"], "bonding": "shortest distance across 2.24 Å (In–O, the film's atom first); contacts within 1.17 times their covalent radii and 0.7 Å of both atoms' shortest: In–O 1.5 per nm² at 2.24–2.27 Å, Se–Mg 1.5 per nm² at 2.69–2.70 Å", "structure": {"cell_A": [[7.018, 0.0, 0.0], [0.901, 19.546, 0.0], [0.0, 0.0, 60.48]], "symbols": "O O Mg Mo O O O O Mg Mg Mo Mo O O O O O O O O O O Mg Mo Mo Mg O O O O O O Mg Mg Mo Mo O O O O O O O O O O Mg Mo Mo Mg O O O O O O Mg Mg Mo Mo O O O O O O O O O O Mg Mo Mo Mg O O O O O O Mg Mg Mo Mo O O O O O O O O Mo Mg O O O O Mg Mo O O O O Mg Mg Mo Mo O O O O O O O O O O Mg Mo Mo Mg O O O O O O Mg Mg Mo Mo O O O O O O O O O O Mg Mo Mo Mg O O O O O O Mg Mg Mo Mo O O O O O O O O O O Mg Mo Mo Mg O O O O O O Mg Mg Mo Mo O O O O O O O O Mo Mg O O Se Se Se In Se In In In Se Se Se Se Se In In In In Se Se Se Se Se In In In Se In Se Se Se Se Se Se In Se In In In Se Se Se Se Se In In In In Se Se Se Se Se In In In Se In Se Se Se Se Se Se In Se In In In Se Se Se Se Se In In In In Se Se Se Se Se In In In Se In Se Se Se Se Se Se In Se In In In Se Se Se Se Se In In In In Se Se Se Se Se In In In Se In Se Se Se", "substrate_atoms": 192, "positions_from_the_learned_potential_A": [[2.0, 9.72, 7.2], [1.97, 0.05, 7.2], [0.9, 19.54, 7.75], [3.51, 0.0, 8.11], [4.07, 8.33, 9.03], [6.91, 1.43, 9.04], [0.39, 8.32, 9.11], [3.57, 1.46, 9.1], [3.59, 2.84, 10.58], [0.37, 6.93, 10.58], [7.03, 2.34, 10.52], [3.95, 7.43, 10.52], [5.6, 3.45, 10.59], [5.38, 6.33, 10.6], [1.59, 3.13, 10.53], [2.38, 6.63, 10.54], [3.88, 1.37, 11.84], [7.09, 8.39, 11.85], [3.5, 4.46, 11.89], [0.46, 5.31, 11.89], [6.93, 1.33, 11.93], [4.05, 8.45, 11.93], [5.49, 4.88, 12.11], [1.98, 4.89, 12.78], [4.41, 19.54, 12.83], [7.02, 0.0, 13.44], [5.69, 3.59, 13.66], [5.28, 6.19, 13.66], [1.99, 0.41, 13.7], [1.97, 9.36, 13.7], [1.64, 3.49, 13.77], [2.32, 6.28, 13.77], [2.07, 7.81, 15.1], [1.88, 1.96, 15.1], [5.45, 7.14, 15.1], [5.52, 2.64, 15.1], [4.12, 8.4, 15.1], [6.86, 1.37, 15.1], [7.08, 7.82, 15.1], [3.9, 1.95, 15.1], [2.32, 6.28, 16.43], [1.64, 3.49, 16.43], [1.97, 9.36, 16.5], [1.99, 0.41, 16.5], [5.27, 6.19, 16.55], [5.71, 3.58, 16.55], [0.0, 0.0, 16.74], [3.51, 0.0, 17.39], [1.98, 4.89, 17.41], [5.49, 4.89, 18.07], [4.18, 8.46, 18.26], [6.8, 1.31, 18.26], [0.47, 5.3, 18.31], [3.49, 4.47, 18.31], [7.13, 8.38, 18.38], [3.85, 1.4, 18.38], [3.6, 2.92, 19.71], [0.36, 6.85, 19.71], [6.98, 2.25, 19.71], [4.0, 7.52, 19.71], [5.65, 3.52, 19.71], [5.33, 6.26, 19.71], [1.59, 2.94, 19.71], [2.37, 6.84, 19.71], [3.82, 1.39, 21.08], [7.15, 8.4, 21.1], [3.51, 4.48, 21.06], [0.46, 5.3, 21.07], [6.82, 1.29, 21.15], [4.18, 8.47, 21.15], [5.49, 4.88, 21.36], [1.98, 4.86, 21.92], [4.41, 19.54, 22.07], [0.9, 19.54, 22.73], [5.59, 3.55, 22.87], [5.43, 6.18, 22.91], [2.0, 0.38, 22.98], [2.02, 9.37, 22.93], [1.62, 3.45, 22.86], [2.34, 6.21, 22.95], [2.12, 7.75, 24.16], [1.93, 2.03, 24.19], [5.56, 7.25, 24.27], [5.53, 2.6, 24.33], [4.12, 8.33, 24.2], [6.93, 1.46, 24.23], [7.13, 8.07, 24.17], [3.94, 1.82, 24.37], [2.16, 6.41, 25.67], [1.93, 3.51, 25.54], [5.54, 6.4, 25.8], [5.74, 3.59, 25.76], [2.14, 4.9, 26.56], [5.65, 5.0, 27.15], [0.7, 4.96, 27.68], [3.64, 4.74, 27.43], [5.96, 19.49, 7.2], [5.93, 9.82, 7.2], [3.96, 9.77, 7.75], [0.45, 9.77, 8.11], [1.01, 18.11, 9.03], [3.85, 11.2, 9.04], [4.35, 18.09, 9.11], [7.53, 11.23, 9.1], [7.55, 12.61, 10.58], [4.33, 16.7, 10.58], [3.97, 12.11, 10.52], [0.89, 17.2, 10.52], [2.54, 13.22, 10.59], [2.32, 16.1, 10.6], [5.55, 12.91, 10.53], [6.34, 16.41, 10.54], [0.82, 11.14, 11.84], [4.03, 18.16, 11.85], [7.46, 14.23, 11.89], [4.42, 15.08, 11.89], [3.87, 11.1, 11.93], [0.99, 18.22, 11.93], [2.43, 14.66, 12.11], [5.94, 14.66, 12.78], [7.47, 9.77, 12.83], [3.96, 9.77, 13.44], [2.64, 13.36, 13.66], [2.23, 15.96, 13.66], [5.95, 10.19, 13.7], [5.93, 19.13, 13.7], [5.6, 13.26, 13.77], [6.28, 16.06, 13.77], [6.03, 17.58, 15.1], [5.84, 11.74, 15.1], [2.39, 16.91, 15.1], [2.47, 12.41, 15.1], [1.06, 18.18, 15.1], [3.8, 11.14, 15.1], [4.02, 17.6, 15.1], [0.84, 11.72, 15.1], [6.28, 16.06, 16.43], [5.6, 13.26, 16.43], [5.93, 19.13, 16.5], [5.95, 10.19, 16.5], [2.21, 15.97, 16.55], [2.65, 13.35, 16.55], [3.96, 9.77, 16.74], [7.47, 9.77, 17.39], [5.94, 14.66, 17.41], [2.43, 14.66, 18.07], [1.12, 18.24, 18.26], [3.74, 11.08, 18.26], [4.42, 15.07, 18.31], [7.45, 14.25, 18.31], [4.07, 18.15, 18.38], [0.79, 11.17, 18.38], [7.56, 12.7, 19.71], [4.32, 16.62, 19.71], [3.92, 12.02, 19.71], [0.94, 17.3, 19.71], [2.59, 13.29, 19.71], [2.27, 16.03, 19.71], [5.55, 12.71, 19.71], [6.33, 16.61, 19.71], [0.76, 11.15, 21.1], [4.1, 18.15, 21.08], [7.45, 14.25, 21.08], [4.41, 15.06, 21.07], [3.74, 11.09, 21.15], [1.1, 18.25, 21.15], [2.42, 14.66, 21.37], [5.94, 14.68, 21.94], [7.47, 9.77, 22.11], [3.96, 9.78, 22.69], [2.48, 13.38, 22.95], [2.33, 16.0, 22.88], [5.91, 10.2, 22.94], [5.92, 19.15, 22.98], [5.58, 13.35, 22.98], [6.3, 16.1, 22.87], [6.0, 17.51, 24.21], [5.81, 11.81, 24.19], [2.39, 16.94, 24.35], [2.36, 12.31, 24.31], [0.99, 18.08, 24.25], [3.81, 11.23, 24.23], [3.98, 17.72, 24.4], [0.8, 11.49, 24.22], [6.01, 16.04, 25.58], [5.78, 13.14, 25.72], [2.17, 15.95, 25.78], [2.38, 13.15, 25.85], [5.79, 14.65, 26.61], [2.27, 14.56, 27.19], [4.28, 14.82, 27.47], [7.21, 14.61, 27.77], [3.35, 18.75, 52.94], [4.87, 7.55, 53.1], [2.81, 11.77, 53.12], [3.65, 13.98, 52.39], [5.33, 2.29, 52.8], [5.44, 17.36, 52.33], [4.46, 5.13, 52.36], [2.79, 1.9, 52.26], [5.78, 15.07, 53.28], [2.1, 4.27, 52.89], [6.07, 11.13, 51.16], [1.64, 8.41, 50.97], [2.0, 15.36, 50.96], [1.65, 11.06, 50.93], [5.99, 8.27, 50.92], [2.32, 18.17, 50.53], [6.18, 1.56, 50.53], [6.24, 5.23, 50.42], [6.72, 18.37, 50.39], [1.64, 1.37, 49.96], [5.74, 14.31, 48.96], [2.32, 5.16, 48.77], [5.17, 11.43, 48.74], [3.2, 14.78, 48.7], [2.58, 7.81, 48.63], [2.6, 11.98, 48.67], [4.81, 4.55, 48.47], [4.59, 1.9, 48.51], [3.73, 17.6, 48.42], [5.03, 8.6, 48.46], [6.76, 18.45, 46.68], [1.08, 7.92, 46.53], [6.68, 11.61, 46.52], [6.63, 14.25, 46.53], [1.54, 2.13, 46.51], [2.11, 17.53, 46.43], [1.28, 5.06, 46.34], [5.98, 1.79, 46.28], [2.12, 14.88, 46.29], [5.74, 4.67, 46.11], [2.66, 11.13, 44.81], [5.21, 8.37, 44.62], [5.28, 15.22, 44.57], [5.21, 11.01, 44.46], [2.57, 8.3, 44.44], [5.75, 18.09, 44.3], [2.43, 1.27, 44.28], [2.76, 5.37, 44.21], [3.12, 18.19, 44.11], [4.97, 1.39, 43.91], [2.22, 14.34, 42.65], [5.88, 5.15, 42.46], [1.7, 11.53, 42.43], [6.7, 14.81, 42.41], [6.15, 7.77, 42.27], [6.16, 11.94, 42.26], [1.36, 4.52, 42.23], [1.03, 1.91, 42.19], [7.18, 17.62, 42.18], [1.55, 8.63, 42.06], [3.25, 18.45, 40.38], [4.59, 7.92, 40.23], [3.17, 11.61, 40.22], [3.12, 14.25, 40.23], [5.04, 2.13, 40.21], [5.62, 17.53, 40.13], [4.79, 5.06, 40.04], [2.48, 1.79, 39.98], [5.63, 14.88, 39.99], [2.23, 4.67, 39.81], [6.17, 11.13, 38.51], [1.7, 8.37, 38.32], [1.77, 15.22, 38.26], [1.7, 11.01, 38.16], [6.08, 8.3, 38.14], [2.24, 18.09, 38.0], [5.94, 1.27, 37.98], [6.27, 5.37, 37.9], [6.63, 18.19, 37.81], [1.46, 1.39, 37.61], [5.73, 14.34, 36.35], [2.37, 5.15, 36.16], [5.21, 11.53, 36.13], [3.19, 14.81, 36.11], [2.64, 7.77, 35.97], [2.65, 11.94, 35.96], [4.87, 4.52, 35.93], [4.54, 1.91, 35.89], [3.67, 17.62, 35.88], [5.06, 8.63, 35.75], [6.8, 18.46, 34.04], [1.13, 7.89, 33.92], [6.72, 11.48, 34.01], [6.71, 14.11, 33.94], [1.54, 2.15, 33.92], [2.17, 17.58, 33.77], [1.27, 5.06, 33.74], [6.0, 1.86, 33.68], [2.15, 14.91, 33.66], [5.72, 4.72, 33.5], [2.55, 11.03, 32.48], [5.31, 8.52, 32.37], [5.37, 14.23, 31.71], [5.06, 11.32, 31.96], [2.79, 8.17, 31.92], [5.9, 18.46, 31.6], [2.3, 1.38, 31.57], [2.6, 5.37, 31.51], [3.26, 18.23, 31.5], [4.91, 1.59, 31.31], [2.42, 13.65, 29.72], [5.53, 5.92, 29.65], [1.52, 11.28, 30.1], [7.22, 14.97, 30.0], [6.4, 8.32, 30.02], [5.96, 10.96, 29.48], [0.72, 4.58, 29.88], [1.02, 2.08, 29.5], [7.14, 17.48, 29.63], [1.96, 8.69, 29.45]], "relaxed_positions_A": [[2.0, 9.72, 7.2], [1.97, 0.05, 7.2], [0.9, 19.54, 7.75], [3.51, 0.0, 8.11], [4.07, 8.33, 9.03], [6.91, 1.43, 9.04], [0.39, 8.32, 9.11], [3.57, 1.46, 9.1], [3.59, 2.84, 10.58], [0.37, 6.93, 10.58], [7.03, 2.34, 10.52], [3.95, 7.43, 10.52], [5.6, 3.45, 10.59], [5.38, 6.33, 10.6], [1.59, 3.13, 10.53], [2.38, 6.63, 10.54], [3.88, 1.37, 11.84], [7.09, 8.39, 11.85], [3.5, 4.46, 11.89], [0.46, 5.31, 11.89], [6.93, 1.33, 11.93], [4.05, 8.45, 11.93], [5.49, 4.88, 12.11], [1.98, 4.89, 12.78], [4.41, 19.54, 12.83], [7.02, 0.0, 13.44], [5.69, 3.59, 13.66], [5.28, 6.19, 13.66], [1.99, 0.41, 13.7], [1.97, 9.36, 13.7], [1.64, 3.49, 13.77], [2.32, 6.28, 13.77], [2.07, 7.81, 15.1], [1.88, 1.96, 15.1], [5.45, 7.14, 15.1], [5.52, 2.64, 15.1], [4.12, 8.4, 15.1], [6.86, 1.37, 15.1], [7.08, 7.82, 15.1], [3.9, 1.95, 15.1], [2.32, 6.28, 16.43], [1.64, 3.49, 16.43], [1.97, 9.36, 16.5], [1.99, 0.41, 16.5], [5.27, 6.19, 16.55], [5.71, 3.58, 16.55], [0.0, 0.0, 16.74], [3.51, 0.0, 17.39], [1.98, 4.89, 17.41], [5.49, 4.89, 18.07], [4.18, 8.46, 18.26], [6.8, 1.31, 18.26], [0.47, 5.3, 18.31], [3.49, 4.47, 18.31], [7.13, 8.38, 18.38], [3.85, 1.4, 18.38], [3.6, 2.92, 19.71], [0.36, 6.85, 19.71], [6.98, 2.25, 19.71], [4.0, 7.52, 19.71], [5.65, 3.52, 19.71], [5.33, 6.26, 19.71], [1.59, 2.94, 19.71], [2.37, 6.84, 19.71], [3.82, 1.39, 21.09], [7.15, 8.4, 21.1], [3.51, 4.49, 21.06], [0.46, 5.3, 21.07], [6.8, 1.3, 21.15], [4.19, 8.46, 21.15], [5.49, 4.88, 21.37], [1.98, 4.85, 21.92], [4.41, 19.54, 22.09], [0.9, 19.54, 22.72], [5.6, 3.54, 22.87], [5.42, 6.18, 22.91], [2.0, 0.38, 22.99], [2.02, 9.36, 22.93], [1.62, 3.43, 22.83], [2.34, 6.18, 22.98], [2.12, 7.74, 24.17], [1.92, 2.03, 24.2], [5.56, 7.25, 24.27], [5.53, 2.6, 24.32], [4.12, 8.33, 24.21], [6.92, 1.46, 24.24], [7.12, 8.07, 24.17], [3.94, 1.81, 24.36], [2.14, 6.44, 25.7], [1.92, 3.54, 25.52], [5.53, 6.4, 25.8], [5.74, 3.58, 25.76], [2.12, 4.92, 26.57], [5.63, 4.99, 27.15], [0.68, 4.94, 27.69], [3.63, 4.74, 27.44], [5.96, 19.49, 7.2], [5.93, 9.82, 7.2], [3.96, 9.77, 7.75], [0.45, 9.77, 8.11], [1.01, 18.11, 9.03], [3.85, 11.2, 9.04], [4.35, 18.09, 9.11], [7.53, 11.23, 9.1], [7.55, 12.61, 10.58], [4.33, 16.7, 10.58], [3.97, 12.11, 10.52], [0.89, 17.2, 10.52], [2.54, 13.22, 10.59], [2.32, 16.1, 10.6], [5.55, 12.91, 10.53], [6.34, 16.41, 10.54], [0.82, 11.14, 11.84], [4.03, 18.16, 11.85], [7.46, 14.23, 11.89], [4.42, 15.08, 11.89], [3.87, 11.1, 11.93], [0.99, 18.22, 11.93], [2.43, 14.66, 12.11], [5.94, 14.66, 12.78], [7.47, 9.77, 12.83], [3.96, 9.77, 13.44], [2.64, 13.36, 13.66], [2.23, 15.96, 13.66], [5.95, 10.19, 13.7], [5.93, 19.13, 13.7], [5.6, 13.26, 13.77], [6.28, 16.06, 13.77], [6.03, 17.58, 15.1], [5.84, 11.74, 15.1], [2.39, 16.91, 15.1], [2.47, 12.41, 15.1], [1.06, 18.18, 15.1], [3.8, 11.14, 15.1], [4.02, 17.6, 15.1], [0.84, 11.72, 15.1], [6.28, 16.06, 16.43], [5.6, 13.26, 16.43], [5.93, 19.13, 16.5], [5.95, 10.19, 16.5], [2.21, 15.97, 16.55], [2.65, 13.35, 16.55], [3.96, 9.77, 16.74], [7.47, 9.77, 17.39], [5.94, 14.66, 17.41], [2.43, 14.66, 18.07], [1.12, 18.24, 18.26], [3.74, 11.08, 18.26], [4.42, 15.07, 18.31], [7.45, 14.25, 18.31], [4.07, 18.15, 18.38], [0.79, 11.17, 18.38], [7.56, 12.7, 19.71], [4.32, 16.62, 19.71], [3.92, 12.02, 19.71], [0.94, 17.3, 19.71], [2.59, 13.29, 19.71], [2.27, 16.03, 19.71], [5.55, 12.71, 19.71], [6.33, 16.61, 19.71], [0.77, 11.15, 21.1], [4.1, 18.15, 21.09], [7.46, 14.24, 21.08], [4.41, 15.06, 21.07], [3.73, 11.09, 21.15], [1.12, 18.24, 21.15], [2.42, 14.66, 21.38], [5.94, 14.69, 21.94], [7.47, 9.78, 22.12], [3.96, 9.78, 22.69], [2.49, 13.37, 22.94], [2.33, 16.01, 22.88], [5.9, 10.21, 22.94], [5.92, 19.14, 22.99], [5.58, 13.36, 22.99], [6.3, 16.11, 22.86], [6.0, 17.51, 24.23], [5.81, 11.82, 24.2], [2.39, 16.94, 24.34], [2.37, 12.31, 24.31], [1.0, 18.09, 24.25], [3.81, 11.23, 24.23], [3.98, 17.72, 24.4], [0.8, 11.48, 24.21], [6.03, 16.02, 25.58], [5.81, 13.13, 25.74], [2.17, 15.95, 25.77], [2.39, 13.15, 25.84], [5.81, 14.64, 26.63], [2.28, 14.56, 27.19], [4.29, 14.82, 27.47], [7.23, 14.62, 27.78], [3.35, 18.74, 52.94], [4.87, 7.55, 53.1], [2.81, 11.76, 53.12], [3.65, 13.98, 52.39], [5.33, 2.29, 52.8], [5.44, 17.36, 52.33], [4.46, 5.13, 52.35], [2.79, 1.9, 52.26], [5.78, 15.07, 53.27], [2.1, 4.27, 52.89], [6.07, 11.13, 51.16], [1.64, 8.4, 50.97], [2.0, 15.35, 50.96], [1.65, 11.06, 50.93], [5.99, 8.26, 50.92], [2.32, 18.16, 50.53], [6.18, 1.56, 50.52], [6.24, 5.23, 50.42], [6.72, 18.37, 50.38], [1.64, 1.36, 49.95], [5.74, 14.31, 48.96], [2.32, 5.16, 48.77], [5.17, 11.42, 48.74], [3.2, 14.77, 48.69], [2.58, 7.81, 48.63], [2.61, 11.98, 48.67], [4.81, 4.54, 48.47], [4.59, 1.9, 48.5], [3.73, 17.59, 48.42], [5.03, 8.59, 48.45], [6.76, 18.44, 46.67], [1.08, 7.91, 46.53], [6.68, 11.6, 46.52], [6.63, 14.25, 46.53], [1.54, 2.13, 46.51], [2.11, 17.52, 46.42], [1.28, 5.05, 46.33], [5.99, 1.78, 46.27], [2.12, 14.88, 46.29], [5.74, 4.66, 46.1], [2.66, 11.13, 44.81], [5.21, 8.37, 44.62], [5.28, 15.21, 44.56], [5.21, 11.01, 44.46], [2.57, 8.3, 44.43], [5.75, 18.08, 44.3], [2.43, 1.26, 44.27], [2.76, 5.37, 44.2], [3.12, 18.18, 44.11], [4.97, 1.39, 43.91], [2.22, 14.33, 42.65], [5.88, 5.15, 42.45], [1.7, 11.53, 42.43], [6.7, 14.81, 42.41], [6.15, 7.76, 42.27], [6.16, 11.93, 42.25], [1.36, 4.51, 42.22], [1.03, 1.91, 42.19], [7.18, 17.61, 42.18], [1.55, 8.63, 42.05], [3.25, 18.44, 40.37], [4.59, 7.91, 40.23], [3.17, 11.6, 40.22], [3.12, 14.25, 40.23], [5.05, 2.13, 40.21], [5.62, 17.52, 40.12], [4.79, 5.05, 40.03], [2.48, 1.78, 39.97], [5.63, 14.88, 39.99], [2.23, 4.66, 39.8], [6.17, 11.13, 38.51], [1.7, 8.37, 38.31], [1.77, 15.21, 38.26], [1.7, 11.01, 38.16], [6.08, 8.3, 38.13], [2.24, 18.08, 38.0], [5.94, 1.26, 37.97], [6.27, 5.37, 37.9], [6.63, 18.18, 37.81], [1.46, 1.39, 37.6], [5.73, 14.33, 36.35], [2.37, 5.15, 36.15], [5.21, 11.53, 36.12], [3.19, 14.81, 36.11], [2.64, 7.76, 35.97], [2.65, 11.93, 35.95], [4.87, 4.51, 35.92], [4.54, 1.91, 35.89], [3.67, 17.61, 35.88], [5.06, 8.63, 35.75], [6.79, 18.44, 34.01], [1.13, 7.9, 33.91], [6.72, 11.49, 34.0], [6.7, 14.12, 33.94], [1.53, 2.13, 33.9], [2.17, 17.58, 33.77], [1.28, 5.06, 33.74], [5.98, 1.86, 33.67], [2.15, 14.9, 33.65], [5.71, 4.72, 33.49], [2.55, 11.04, 32.47], [5.32, 8.51, 32.36], [5.37, 14.25, 31.69], [5.06, 11.31, 31.95], [2.8, 8.17, 31.92], [5.9, 18.46, 31.57], [2.28, 1.36, 31.56], [2.6, 5.35, 31.5], [3.26, 18.21, 31.49], [4.9, 1.59, 31.29], [2.43, 13.65, 29.73], [5.52, 5.91, 29.68], [1.51, 11.27, 30.1], [7.25, 14.99, 30.02], [6.4, 8.32, 30.01], [5.96, 10.97, 29.47], [0.71, 4.56, 29.9], [1.03, 2.08, 29.47], [7.12, 17.48, 29.58], [1.96, 8.69, 29.43]], "largest_force_eV_per_A": 0.047}, "notes_on_the_results": {"warnings": ["MgMoO₄'s bare levels, and so the dipole, are those of its partly filled plane, and may be far from a real surface's. So may the line-up, where the crystals hardly bond.", "Alone, the slab of In₂Se₃ has rearranged, moving an atom of Se by 1.3 Å. Its bare levels are that slab's, and the work is measured against it."]}, "run_times": ["structure search with the learned potential PET-MAD and D3 (312 atoms): 1,081 s on 16 vCPUs (AMD EPYC).", "r²SCAN+rVV10 potentials and edges of a bulk crystal in our DFT code, 2 runs (24 to 30 atoms): 17 to 32 s each on 16 vCPUs (AMD EPYC, Intel Xeon).", "HSE06 band edges of a bulk crystal in our DFT code, 2 runs (24 to 30 atoms): 19 to 81 s each on 60 vCPUs (AMD EPYC, Intel Xeon).", "r²SCAN+rVV10 relaxation of a slab in our DFT code, 5 runs (120 to 312 atoms): 160 to 2,470 s each on 16 vCPUs (AMD EPYC, Intel Xeon).", "r²SCAN+rVV10 single point of a slab in our DFT code, 2 runs (312 atoms): 475 to 630 s each on 60 vCPUs (Intel Xeon).", "r²SCAN+rVV10 single point of a slab in our DFT code, 3 runs (120 to 192 atoms): 276 to 304 s each on 16 vCPUs (AMD EPYC)."]}